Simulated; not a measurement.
{"formula": "BaMnPoO6", "space_group": "P312", "property": "Bader charges", "method": {"name": "r²SCAN, with Bader's analysis of the density", "program": "our DFT code", "known_error": "In our tests on over 100 crystals, our DFT code's and VASP's mean charges of an element differed by 0.01 e in the median, and by about 0.3 e at most, in perchlorates, where our DFT code's match a calculation with all the electrons."}, "notes": ["A Bader charge is not an oxidation state: in a salt it's usually smaller, and in an alloy it also counts how the atoms share the space.", "Our own script averages the atoms' charges, and gives any maximum of the density on a bond between two like atoms of a non-metal or metalloid to those atoms.", "The values leave out spin–orbit coupling.", "The remaining notes are on the crystal's structure and ground state.", "Nearly all the compounds of Po from which the hull is built are copies of like elements' compounds, so a missing competing phase is likelier than usual.", "r²SCAN can choose the wrong magnetic order, or give one to a crystal that really has none."], "caution": "The crystal's structure or ground state is in some doubt; see the notes after the results.", "structure": {"cell": {"a": 5.254, "c": 5.813}, "sites": [["Ba", "1a", 0, 0, 0], ["Mn", "1d", "1/3", "2/3", 0.5], ["Po", "1f", "2/3", "1/3", 0.5], ["O", "6l", 0.0211, 0.3944, 0.6916]], "relaxed_in": "r²SCAN", "starting_structure": "a guess, made by putting other elements into another crystal's structure, with its cell estimated from like compounds, by learned potentials and a fit to DFT's volumes"}, "values": {"mean_charges_e": {"Ba": 1.71, "Mn": 1.99, "Po": 2.95, "O": -1.11}, "mean_basin_volumes_Å3": {"Ba": 26.0, "Mn": 6.7, "Po": 12.3, "O": 15.6}}, "ground_state": {"method": "r²SCAN", "program": "our DFT code", "energy_above_hull_meV_per_atom": 47, "magnetic_order": "antiferromagnetic"}, "notes_on_the_results": {"notes": ["The remaining notes are on the crystal's structure and ground state.", "A non-collinear magnetic order, of which none was calculated, is likely to be lower.", "Without a U, the gap in r²SCAN of a compound with moments on an open d shell can be several times too narrow."]}, "run_times": {"this_property": ["Our DFT code, r²SCAN single point with Bader charges (18 atoms, 192 k-points, spin-polarised): 21 s on 16 vCPUs (AMD EPYC)."]}}